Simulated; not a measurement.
{"series": "Single impacts of Ar on a rearranged form of amorphous SiO₂ with F, along the normal, aimed at point 1 of an evenly scattered sequence", "what_changes": "the impact's energy", "about": "These values are gathered from the members' own records, and the series may have further members that aren't given here. A pair of members is compared in the methods that have both. The methods disagree on it if two put it in opposite orders, each by more than any stated margin, and it's otherwise too close to tell if one is within that margin. Signs are counted likewise. A percentage is null where the mean size is within the margin. Agreement between methods doesn't show that they're right.", "quantities": [{"quantity": "the share of its energy that the projectile takes away, in %", "methods_and_checks": ["Each value is from one trajectory of a neutral atom into a slab at rest, by Born–Oppenheimer dynamics in VASP in the functional that is named. It hasn't been checked against measurements. The periodic cells are small, which can change what leaves and the damage. Such cells were tested against much larger ones with Ar, on a learned potential. Where either cell lost an atom off its top, both lost as many in about 70%. The counts of broken bonds differed by 28% of their mean. Bonds are judged by distance."], "members": [{"member": "15 eV", "note": "In r²SCAN: The Ar is reflected, and keeps 0.39 eV (2.6% of its energy). Nothing else leaves within 695 fs. Once relaxed, atoms of the slab that have moved by over 1 Å: 1 F (it began 1.4 Å beneath the host's top). The furthest move is 4.02 Å. Bonds between its remaining atoms that are broken: none. New ones: none. Its own record lists a doubt.", "r²SCAN": 2.6}, {"member": "25 eV", "note": "In r²SCAN: The Ar is reflected, and keeps 0.60 eV (2.4% of its energy). Nothing else leaves within 569 fs. Once relaxed, atoms of the slab that have moved by over 1 Å: 1 Si and 1 F (the deepest began 2.3 Å beneath the host's top). The furthest move is 3.39 Å. Bonds between its remaining atoms that are broken: 1 Si–F. New ones: 1 Si–O and 1 Si–F (1.66 to 1.80 Å). Its own record lists a doubt.", "r²SCAN": 2.4}, {"member": "35 eV", "note": "In r²SCAN: The Ar is reflected, and keeps 0.35 eV (1.0% of its energy). Nothing else leaves within 541 fs. Once relaxed, atoms of the slab that have moved by over 1 Å: 1 Si, 2 O and 1 F (the deepest began 7.2 Å beneath the host's top), of which 1 took a like atom's place. The furthest move is 3.52 Å. Bonds between its remaining atoms that are broken: 3 Si–O and 1 Si–F. New ones: 2 Si–O, 1 Si–Si, 1 O–O and 1 Si–F (1.47 to 2.44 Å). Its own record lists a doubt.", "r²SCAN": 1.0}, {"member": "50 eV", "note": "In r²SCAN: The Ar hasn't left by the end, when it's 0.3 Å beneath the host's top, with 0.4 eV of kinetic energy. Nothing leaves within 290 fs. The impact reaches the slab's back, so the slab wasn't relaxed. Its own record lists a doubt."}, {"member": "75 eV", "note": "In r²SCAN: The Ar hasn't left by the end, when it's 1.6 Å beneath the host's top, with 0.2 eV of kinetic energy. Knocked out through the back: O. The impact reaches the slab's back, so the slab wasn't relaxed. Its own record lists a doubt.", "r²SCAN": 0.0}]}, {"quantity": "the projectile's greatest depth beneath the host's highest atom, in Å", "methods_and_checks": ["Each value is from one trajectory of a neutral atom into a slab at rest, by Born–Oppenheimer dynamics in VASP in the functional that is named. It hasn't been checked against measurements."], "members": [{"member": "15 eV", "note": "Its own record lists a doubt.", "r²SCAN": 1.11}, {"member": "25 eV", "note": "Its own record lists a doubt.", "r²SCAN": 1.29}, {"member": "35 eV", "note": "Its own record lists a doubt.", "r²SCAN": 1.44}, {"member": "50 eV", "note": "Its own record lists a doubt.", "r²SCAN": 1.67}, {"member": "75 eV", "note": "Its own record lists a doubt.", "r²SCAN": 2.12}]}, {"quantity": "the greatest kinetic energy of any of the slab's atoms, in eV", "methods_and_checks": ["Each value is from one trajectory of a neutral atom into a slab at rest, by Born–Oppenheimer dynamics in VASP in the functional that is named. It hasn't been checked against measurements."], "members": [{"member": "15 eV", "note": "Its own record lists a doubt.", "r²SCAN": 8.81}, {"member": "25 eV", "note": "Its own record lists a doubt.", "r²SCAN": 14.96}, {"member": "35 eV", "note": "Its own record lists a doubt.", "r²SCAN": 20.68}, {"member": "50 eV", "note": "Its own record lists a doubt.", "r²SCAN": 28.26}, {"member": "75 eV", "note": "Its own record lists a doubt.", "r²SCAN": 38.86}]}, {"quantity": "the potential energy at the step with the greatest force on the projectile, in eV", "methods_and_checks": ["Single points in VASP on structures from one r²SCAN trajectory for each member, counted from the slab at rest and the projectile far away. All the methods share those structures, and what an impact leaves is partly chance, so their agreement doesn't make a jump between members a trend. No such energy has been checked against a measurement."], "members": [{"member": "15 eV", "note": "Its own record lists a doubt.", "r²SCAN": 5.43, "r²SCAN+rVV10": 5.32, "PBEsol": 5.09, "RPBE": 5.74}, {"member": "25 eV", "note": "Its own record lists a doubt.", "r²SCAN": 8.56, "r²SCAN+rVV10": 8.44, "PBEsol": 8.06, "RPBE": 8.86}, {"member": "35 eV", "note": "Its own record lists a doubt.", "r²SCAN": 11.63, "r²SCAN+rVV10": 11.51, "PBEsol": 11.01, "RPBE": 11.92, "HSE06": 11.59}, {"member": "50 eV", "note": "Its own record lists a doubt.", "r²SCAN": 15.85, "r²SCAN+rVV10": 15.71, "PBEsol": 15.05, "RPBE": 16.11}, {"member": "75 eV", "note": "Its own record lists a doubt.", "r²SCAN": 22.34, "r²SCAN+rVV10": 22.18, "PBEsol": 21.32, "RPBE": 22.62}], "agreement": {"margin": 0.2, "all methods": {"on_each_member's_sign": {"agree": 5, "disagree": 0}, "on_each_pair's_order": {"agree": 10, "disagree": 0}}, "r²SCAN+rVV10 against r²SCAN": {"on_each_member's_sign": {"agree": 5, "disagree": 0}, "on_each_pair's_order": {"agree": 10, "disagree": 0}, "mean_difference": -0.13, "mean_absolute_difference_as_percent_of_the_mean_size": 1.0, "mean_absolute_difference_in_changes_between_members_as_percent_of_their_mean_size": 0.3}, "PBEsol against r²SCAN": {"on_each_member's_sign": {"agree": 5, "disagree": 0}, "on_each_pair's_order": {"agree": 10, "disagree": 0}, "mean_difference": -0.656, "mean_absolute_difference_as_percent_of_the_mean_size": 5.1, "mean_absolute_difference_in_changes_between_members_as_percent_of_their_mean_size": 4.0}, "RPBE against r²SCAN": {"on_each_member's_sign": {"agree": 5, "disagree": 0}, "on_each_pair's_order": {"agree": 10, "disagree": 0}, "mean_difference": 0.288, "mean_absolute_difference_as_percent_of_the_mean_size": 2.3, "mean_absolute_difference_in_changes_between_members_as_percent_of_their_mean_size": 0.3}}}, {"quantity": "the lasting energy of the relaxed slab and of all that left it, in eV", "methods_and_checks": ["Single points in VASP on structures from one r²SCAN trajectory for each member, counted from the slab at rest and the projectile far away. All the methods share those structures, and what an impact leaves is partly chance, so their agreement doesn't make a jump between members a trend. No such energy has been checked against a measurement. The periodic cells are small, which can change what leaves and the damage. Such cells were tested against much larger ones with Ar, on a learned potential. Where either cell lost an atom off its top, both lost as many in about 70%. The counts of broken bonds differed by 28% of their mean. Bonds are judged by distance."], "members": [{"member": "15 eV", "note": "Its own record lists a doubt.", "r²SCAN": 0.96, "r²SCAN+rVV10": 0.97, "PBEsol": 0.86, "RPBE": 0.88}, {"member": "25 eV", "note": "Its own record lists a doubt.", "r²SCAN": 3.64, "r²SCAN+rVV10": 3.62, "PBEsol": 3.3, "RPBE": 3.48}, {"member": "35 eV", "note": "Its own record lists a doubt.", "r²SCAN": 10.51, "r²SCAN+rVV10": 10.49, "PBEsol": 9.6, "RPBE": 9.68}, {"member": "50 eV", "note": "The impact reaches the slab's back, so the slab wasn't relaxed. Its own record lists a doubt."}, {"member": "75 eV", "note": "The impact reaches the slab's back, so the slab wasn't relaxed. Its own record lists a doubt."}], "agreement": {"margin": 0.3, "all methods": {"on_each_member's_sign": {"agree": 3, "disagree": 0}, "on_each_pair's_order": {"agree": 3, "disagree": 0}}, "r²SCAN+rVV10 against r²SCAN": {"on_each_member's_sign": {"agree": 3, "disagree": 0}, "on_each_pair's_order": {"agree": 3, "disagree": 0}, "mean_difference": -0.01, "mean_absolute_difference_as_percent_of_the_mean_size": 0.3, "mean_absolute_difference_in_changes_between_members_as_percent_of_their_mean_size": 0.3}, "PBEsol against r²SCAN": {"on_each_member's_sign": {"agree": 3, "disagree": 0}, "on_each_pair's_order": {"agree": 3, "disagree": 0}, "mean_difference": -0.45, "mean_absolute_difference_as_percent_of_the_mean_size": 8.9, "mean_absolute_difference_in_changes_between_members_as_percent_of_their_mean_size": 8.5}, "RPBE against r²SCAN": {"on_each_member's_sign": {"agree": 3, "disagree": 0}, "on_each_pair's_order": {"agree": 3, "disagree": 0}, "mean_difference": -0.357, "mean_absolute_difference_as_percent_of_the_mean_size": 7.1, "mean_absolute_difference_in_changes_between_members_as_percent_of_their_mean_size": 7.9}}}]}